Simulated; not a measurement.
{"reaction": "Al(CH3)3 + SiF(OH)(OSiH3)2 → Al(OSiF(OSiH3)2)(CH3)2 + CH4", "site": "SiF(OH)(OSiH3)2 stands for a silanol beside a fluoride. The surface is silica.", "what": "Exchange. It breaks Al–C and H–O, and makes Al–O and H–C.", "about": "In area-selective deposition, unwanted growth often starts at a few sites or flaws of the surface that should stay bare. This is one first reaction at such a site, of a precursor, a fragment of one, an inhibitor, a co-reactant or a by-product. The second reactant is a small molecule that stands for one site of a surface, and its other groups only cap the bonds that would go on into the solid. It's free in the gas, so it lacks the solid's stiffness, crowding and neighbouring sites, and a cap that bends round and binds can set a value or a trend. Each molecule is taken as a monomer, though some dimerise, as many of Al's do. The entropies and rates are those of two free molecules, so they don't give a chance of sticking to a surface. The reaction was listed by rule, so the same pair may react faster in another way, and its molecules may never have been made. A complex may be held by a cap, and needn't be the lowest. Formulas show which atoms were joined at the start, and no multiple bonds.", "method": {"program": "PySCF 2.15.1, in Gaussian basis sets with density fitting. Elements beyond Kr have scalar-relativistic core potentials, and lighter ones no relativity.", "search": "The learned potential OrbMol-v2 searched each molecule's shapes, conformers and spins. It sought the path from random guesses with the bonds half made, and by drawing the free molecules together, and followed each saddle down on both sides. Isomers of one complex are taken to interconvert freely.", "structures": "The lowest few forms of each molecule and the lowest path's saddles were relaxed in ωB97X-D3(BJ), in def2-TZVP with def2-SVP on C and H. So were that path's intermediates, and the reactants' complex and the deepest one where the potential binds them by over 34 kJ/mol, in one whole spin. That functional also gave the harmonic vibrations (by finite differences), the dipoles, the Mayer bond orders and the Hirshfeld charges, whose free atoms are spherical, spin-restricted Hartree–Fock ones.", "energies": "Single points on those structures in def2-TZVPD, with no counterpoise correction. ωB97M-V is the main method, and each molecule has the spin that is lowest in it. Open shells are unrestricted, and so is a singlet saddle, pair's complex or molecule with a partly filled d shell, where ωB97X-D3(BJ) finds that lower. Those states were tested for stability only in that functional, from which the others start. The d⁰ molecules of Cr, Ru and Os were tested too, unless a doubt says otherwise, but are taken as open shells only where all four functionals prefer that by 8 kJ/mol or more, since exact exchange favours it. Other singlet molecules are restricted and untested. r²SCAN has no exact exchange, and usually puts barriers too low. Spin–orbit coupling is left out, but for the levels of free O, OH and halogen atoms, which are from separate first-order PBE0 runs in our DFT code.", "CCSD(T)": "On restricted Hartree–Fock orbitals with a frozen core, in def2-TZVPP, plus MP2's change on going to def2-QZVPP. It isn't extrapolated to a complete basis. Transition metals' outer s and p shells, and the d shells of Ga to Br and In to I, are correlated in these valence bases with no counterpoise correction, which overbinds their saddles and complexes (by up to 26 kJ/mol, or 39%, in a few tests in MP2).", "thermal_terms": "Ideal gases at 1 bar, of rigid rotors with unscaled harmonic vibrations, each in one conformer. The entropy of modes under about 100 cm⁻¹ is damped by Grimme's formula. All the methods share these terms.", "rates": "Transition-state theory from the free reactants over each saddle, with Eckart's tunnelling. That is in series with their meeting, as hard spheres 5 Å across, and with the products' parting, by detailed balance with such a meeting (or for a single product, with its falling apart at kT/h). They're forward rates, in the limit of high pressure, with any complex in a steady state. An error of 10 kJ/mol changes one eightfold at 300 °C. The shared entropies' error can be tenfold too, and isn't in the spread."}, "known_errors": ["Against measurements on small molecules, ωB97M-V missed three of our five marks. Its reaction enthalpies are off by 7 kJ/mol on average (8%) in 27 cases with no transition metal, which passed, and by 20 (24%) in 14 with one, which missed. Its 16 rates of abstraction are off threefold on average, which passed. Its 12 other rates are off twentyfold, and their changes between like cases by 106%, which missed. The worst are its only two of transition metals: Ti(NMe2)4 with NH3 is ten million times too slow, for no known reason, and Fe(CO)4 with H2, which changes spin, 20,000 times too fast. Its 20 activation energies are off by 7 kJ/mol (42%), which missed. In that order CCSD(T), which lacks that Ti case, is off by 6%, 16%, elevenfold, eightfold and 21%. Four more cases have no calculated rate. Nearly all the rates are of silanes and germanes, and none is of Mo, W, Ru, Rh or Ir, nor of an exchange between centres, a silylation, an addition to an oxo or a transfer of O.", "In 47 random cases with a rate, most of them small, a separate search from other random starts gave one over ten times higher in 1 (2%), by 300,000 times, and over ten times lower in 2.", "DFT refines only the potential's lowest saddle for a stage, unless that fails. ", "No site's model was checked against a measurement on a surface. So a small difference between two sites may be chance."], "molecules": {"Al(CH3)3": {"spin": "singlet", "reacting_bonds": ["Al–C 1.96 Å, order 1.05"], "dipole_D": 0.01, "symmetry_number": 6}, "SiF(OH)(OSiH3)2": {"spin": "singlet", "reacting_bonds": ["H–O 0.96 Å, order 0.93"], "dipole_D": 1.27, "symmetry_number": 1}, "Al(OSiF(OSiH3)2)(CH3)2": {"spin": "singlet", "reacting_bonds": ["Al–O 1.73 Å, order 0.98"], "charges_e": ["Al +0.57"], "dipole_D": 2.79, "symmetry_number": 1}, "CH4": {"spin": "singlet", "reacting_bonds": ["H–C 1.10 Å, order 1.00"], "dipole_D": 0.0, "symmetry_number": 12}}, "reaction_enthalpy_at_298_K_kJ_mol": {"ωB97M-V": -179.4, "PW6B95-D3(BJ)": -186.3, "PBE0-D3(BJ)": -176.9, "r²SCAN-D4": -185.8, "CCSD(T)": -178.8, "range": "9.4 kJ/mol, 5% of their mean size", "signs": "agree"}, "of_which_zero_point_kJ_mol": 6.3, "reaction_entropy_at_298_K_J_mol_K": -66.2, "ωB97M-V_reaction_free_energy_at_1_bar_kJ_mol": {"100 °C": -155.0, "200 °C": -148.7, "300 °C": -142.4, "400 °C": -136.0}, "paths": [{"whole_spin": "singlet", "tries": 224, "path": "The lowest found. A lower one may exist.", "stages": [{"saddle_between": "the reactants' complex and the products' complex, by descents on the potential, whose saddle is like this one", "imaginary_mode_cm-1": "1078i", "enthalpy_over_the_free_reactants_at_298_K_kJ_mol": {"ωB97M-V": -28.4, "PW6B95-D3(BJ)": -33.3, "PBE0-D3(BJ)": -37.5, "r²SCAN-D4": -43.3, "range": "14.9 kJ/mol, 42% of their mean size", "signs": "agree"}, "of_which_zero_point_kJ_mol": 0.1, "entropy_at_298_K_J_mol_K": -206.8, "parting": ["Al–C 2.10 Å, order 0.74", "H–O 1.14 Å, order 0.49"], "forming": ["Al–O 1.93 Å, order 0.52", "H–C 1.55 Å, order 0.35"], "other_bonds_between_the_two": ["Al–H 1.83 Å, order 0.14"], "charge_on_the_first_reactants_atoms_e": -0.01, "structure_Å": "Al 0.00 0.00 0.00; C 0.83 1.74 -0.35; H 1.28 1.78 -1.36; H 0.12 2.59 -0.29; H 1.63 1.96 0.37; C 0.73 -1.50 -1.27; H 0.54 -2.52 -0.92; H 1.76 -1.24 -0.97; H 0.78 -1.52 -2.37; C -0.33 -0.71 1.79; H 0.60 -1.11 2.22; H -0.70 0.06 2.48; H -1.07 -1.53 1.77; O -1.52 -0.16 -1.18; H -0.65 -0.84 -1.48; Si -2.18 0.94 -2.18; F -3.37 0.25 -2.95; O -1.11 1.44 -3.27; Si -0.32 2.80 -3.76; H 1.12 2.47 -3.93; H -0.89 3.25 -5.06; H -0.48 3.87 -2.75; O -2.76 2.17 -1.31; Si -2.87 2.72 0.23; H -2.23 1.75 1.15; H -4.30 2.88 0.58; H -2.18 4.03 0.32"}], "lowest_complexes_found": [{"what": "the reactants' complex", "enthalpy_over_the_free_reactants_at_298_K_kJ_mol": {"ωB97M-V": -70.3, "PW6B95-D3(BJ)": -71.9, "PBE0-D3(BJ)": -69.0, "r²SCAN-D4": -70.2, "range": "2.9 kJ/mol, 4% of their mean size", "signs": "agree"}, "entropy_at_298_K_J_mol_K": -197.5, "parting": ["Al–C 1.97 Å, order 1.04", "H–O 0.97 Å, order 0.89"], "forming": ["Al–O 2.04 Å, order 0.39", "H–C 2.78 Å, order 0.00"], "charge_on_the_first_reactants_atoms_e": -0.22}]}], "rates": {"°C": [100, 200, 300, 400], "log10_rate_constant_cm3_per_molecule_and_s": {"ωB97M-V": [-13.2, -13.9, -14.2, -14.5], "PW6B95-D3(BJ)": [-12.5, -13.3, -13.8, -14.1], "PBE0-D3(BJ)": [-11.9, -12.8, -13.4, -13.7], "r²SCAN-D4": [-11.1, -12.2, -12.9, -13.3], "range": [2.1, 1.7, 1.3, 1.2]}, "ωB97M-V_log10_chance_per_collision": [-3.7, -4.4, -4.8, -5.1], "ωB97M-V_limited_at_300_°C_by": "a saddle", "ωB97M-V_tunnelling_factor_at_the_highest_saddle": [1.0, 1.0, 1.0, 1.0]}, "doubts": ["Some of these results are doubtful; see the notes after them."], "notes_on_the_results": {"doubts": ["In the product the new group has bent back and binds the metal again (Al–H 2.13 Å, order 0.16), which lowers its enthalpy and entropy. A surface may not allow that, unless it's by a neighbouring group of the site itself.", "Its highest saddle lies below the free reactants in electronic energy, where transition-state theory overstates the rate. No barrier was sought on the way into the complex before it."]}, "run_times": ["search over shapes, conformers and spins, with the learned potential OrbMol-v2, 4 runs (5 to 22 atoms): 9 to 137 s each on 4 vCPUs (AMD EPYC, Intel Xeon).", "ωB97X-D3(BJ) relaxations and vibrations, and single points in four functionals, in PySCF, 2 runs (5 to 13 atoms): 15 to 320 s each on 4 vCPUs (AMD EPYC).", "ωB97X-D3(BJ) relaxations and vibrations, and single points in four functionals, in PySCF (14 atoms): 922 s on 8 vCPUs (AMD EPYC).", "ωB97X-D3(BJ) relaxations and vibrations, and single points in four functionals, in PySCF (22 atoms): 1,777 s on 16 vCPUs (AMD EPYC).", "search for a reaction's path, with the learned potential OrbMol-v2, 2 runs (27 atoms): 491 to 829 s each on 16 vCPUs (AMD EPYC, Intel Xeon).", "ωB97X-D3(BJ) saddle search and vibrations, and single points in four functionals, in PySCF (27 atoms): 2,924 s on 16 vCPUs (Intel Xeon).", "ωB97X-D3(BJ) relaxation of a complex, its vibrations, and single points in four functionals, in PySCF (27 atoms): 3,264 s on 16 vCPUs (Intel Xeon).", "CCSD(T) in a triple-zeta basis, and MP2 in that and a quadruple-zeta one, in PySCF (13 atoms): 398 s on 8 vCPUs (AMD EPYC).", "CCSD(T) in a triple-zeta basis, and MP2 in that and a quadruple-zeta one, in PySCF (14 atoms): 1,492 s on 16 vCPUs (AMD EPYC).", "CCSD(T) in a triple-zeta basis, and MP2 in that and a quadruple-zeta one, in PySCF (22 atoms): 6,399 s on 32 vCPUs (AMD EPYC).", "CCSD(T) in a triple-zeta basis, and MP2 in that and a quadruple-zeta one, in PySCF (5 atoms): 7 s on 4 vCPUs (AMD EPYC)."]}